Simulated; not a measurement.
{"reaction": "TiCl4 + N2H4 → Ti(NH2NH)Cl3 + HCl", "what": "Protolysis in the gas: the NH2NH of N2H4 takes the place of Cl on Ti, and that leaves with its H.", "about": "One reaction of two uncharged molecules in the gas. The first is a precursor for atomic layer or chemical vapour deposition, a fragment of one or the product of its earlier exchanges, and the other a co-reactant, etchant, by-product or radical that it may meet. Such reactions run where doses overlap, and are only analogues of those on a surface. The reaction was listed by rule, so the same pair may react faster in another way, and its molecules may never have been made. Each is taken as a monomer, though some, such as BH3 and many of Al's, dimerise. Formulas show which atoms are joined, and no multiple bonds.", "method": {"program": "PySCF 2.15.1, in Gaussian basis sets with density fitting. Elements beyond Kr have scalar-relativistic core potentials, and lighter ones no relativity.", "search": "The learned potential OrbMol-v2 searched each molecule's shapes, conformers and spins. It sought the path from random guesses with the bonds half made, and by drawing the free molecules together, and followed each saddle down on both sides. Isomers of one complex are taken to interconvert freely.", "structures": "The lowest few forms of each molecule and the lowest path's saddles were relaxed in ωB97X-D3(BJ), in def2-TZVP with def2-SVP on C and H. So were that path's intermediates, and the reactants' complex and the deepest one where the potential binds them by over 34 kJ/mol, in one whole spin. That functional also gave the harmonic vibrations (by finite differences), the dipoles, the Mayer bond orders and the Hirshfeld charges, whose free atoms are spherical, spin-restricted Hartree–Fock ones.", "energies": "Single points on those structures in def2-TZVPD, with no counterpoise correction. ωB97M-V is the main method, and each molecule has the spin that is lowest in it. Open shells are unrestricted, and so is a singlet saddle, pair's complex or molecule with a partly filled d shell, where ωB97X-D3(BJ) finds that lower. Those states were tested for stability only in that functional, from which the others start. The d⁰ molecules of Cr, Ru and Os were tested too, unless a doubt says otherwise, but are taken as open shells only where all four functionals prefer that by 8 kJ/mol or more, since exact exchange favours it. Other singlet molecules are restricted and untested. r²SCAN has no exact exchange, and usually puts barriers too low. Spin–orbit coupling is left out, but for the levels of free O, OH and halogen atoms, which are from separate first-order PBE0 runs in our DFT code.", "CCSD(T)": "On restricted Hartree–Fock orbitals with a frozen core, in def2-TZVPP, plus MP2's change on going to def2-QZVPP. It isn't extrapolated to a complete basis. Transition metals' outer s and p shells, and the d shells of Ga to Br and In to I, are correlated in these valence bases with no counterpoise correction, which overbinds their saddles and complexes (by up to 26 kJ/mol, or 39%, in a few tests in MP2).", "thermal_terms": "Ideal gases at 1 bar, of rigid rotors with unscaled harmonic vibrations, each in one conformer. The entropy of modes under about 100 cm⁻¹ is damped by Grimme's formula. All the methods share these terms.", "rates": "Transition-state theory from the free reactants over each saddle, with Eckart's tunnelling. That is in series with their meeting, as hard spheres 5 Å across, and with the products' parting, by detailed balance with such a meeting (or for a single product, with its falling apart at kT/h). They're forward rates, in the limit of high pressure, with any complex in a steady state. An error of 10 kJ/mol changes one eightfold at 300 °C. The shared entropies' error can be tenfold too, and isn't in the spread."}, "known_errors": ["Against measurements on small molecules, ωB97M-V missed three of our five marks. Its reaction enthalpies are off by 7 kJ/mol on average (8%) in 27 cases with no transition metal, which passed, and by 20 (24%) in 14 with one, which missed. Its 16 rates of abstraction are off threefold on average, which passed. Its 12 other rates are off twentyfold, and their changes between like cases by 106%, which missed. The worst are its only two of transition metals: Ti(NMe2)4 with NH3 is ten million times too slow, for no known reason, and Fe(CO)4 with H2, which changes spin, 20,000 times too fast. Its 20 activation energies are off by 7 kJ/mol (42%), which missed. In that order CCSD(T), which lacks that Ti case, is off by 6%, 16%, elevenfold, eightfold and 21%. Four more cases have no calculated rate. Nearly all the rates are of silanes and germanes, and none is of Mo, W, Ru, Rh or Ir, nor of an exchange between centres, a silylation, an addition to an oxo or a transfer of O.", "In 47 random cases with a rate, most of them small, a separate search from other random starts gave one over ten times higher in 1 (2%), by 300,000 times, and over ten times lower in 2.", "DFT refines only the potential's lowest saddle for a stage, unless that fails. "], "molecules": {"TiCl4": {"spin": "singlet", "reacting_bonds": ["Ti–Cl 2.16 Å, order 1.20"], "dipole_D": 0.0, "symmetry_number": 12}, "N2H4": {"spin": "singlet", "reacting_bonds": ["H–N 1.02 Å, order 0.99"], "dipole_D": 2.04, "symmetry_number": 2}, "Ti(NH2NH)Cl3": {"spin": "singlet", "reacting_bonds": ["Ti–N 1.83 Å, order 1.04; summed over that group's 2 donor atoms, 1.48"], "dipole_D": 5.88, "symmetry_number": 1}, "HCl": {"spin": "singlet", "reacting_bonds": ["H–Cl 1.28 Å, order 0.99"], "dipole_D": 1.26, "symmetry_number": 1}}, "reaction_enthalpy_at_298_K_kJ_mol": {"ωB97M-V": -4.0, "PW6B95-D3(BJ)": 0.9, "PBE0-D3(BJ)": 0.6, "r²SCAN-D4": 3.7, "CCSD(T)": -2.4, "range": "7.7 kJ/mol, of values near zero", "signs": "differ"}, "of_which_zero_point_kJ_mol": -12.3, "reaction_entropy_at_298_K_J_mol_K": -3.9, "ωB97M-V_reaction_free_energy_at_1_bar_kJ_mol": {"100 °C": -2.6, "200 °C": -2.4, "300 °C": -2.5, "400 °C": -2.8}, "paths": [{"whole_spin": "singlet", "tries": 242, "path": "The lowest found. A lower one may exist.", "stages": [{"saddle_between": "the reactants' complex and the products' complex, by descents in DFT", "imaginary_mode_cm-1": "145i", "enthalpy_over_the_free_reactants_at_298_K_kJ_mol": {"ωB97M-V": 10.2, "PW6B95-D3(BJ)": 12.7, "PBE0-D3(BJ)": -1.1, "r²SCAN-D4": -3.0, "CCSD(T)": 13.0, "range": "16.0 kJ/mol, of values near zero", "signs": "differ"}, "of_which_zero_point_kJ_mol": -2.4, "entropy_at_298_K_J_mol_K": -155.8, "parting": ["Ti–Cl 3.78 Å, order 0.06", "H–N 1.13 Å, order 0.65"], "forming": ["Ti–N 2.02 Å, order 0.69; summed over that group's 2 donor atoms, 1.27", "H–Cl 1.75 Å, order 0.40"], "other_bonds_between_the_two": ["Cl–H 2.15 Å, order 0.18"], "charge_on_the_first_reactants_atoms_e": -0.38, "structure_Å": "Ti 0.00 0.00 0.00; Cl 0.46 -1.11 1.81; Cl 0.74 2.04 0.07; Cl -2.72 1.52 -2.14; Cl 0.99 -1.00 -1.66; N -1.99 0.44 0.46; H -2.43 1.25 -0.03; H -2.43 0.15 1.32; N -1.86 -0.57 -0.53; H -2.30 -1.46 -0.30; H -2.25 -0.02 -1.45"}], "lowest_complexes_found": [{"what": "the reactants' complex", "enthalpy_over_the_free_reactants_at_298_K_kJ_mol": {"ωB97M-V": -74.7, "PW6B95-D3(BJ)": -76.5, "PBE0-D3(BJ)": -74.3, "r²SCAN-D4": -73.5, "range": "3.0 kJ/mol, 4% of their mean size", "signs": "agree"}, "entropy_at_298_K_J_mol_K": -168.9, "parting": ["Ti–Cl 2.30 Å, order 0.94", "H–N 1.01 Å, order 0.94"], "forming": ["Ti–N 2.18 Å, order 0.42; summed over that group's 2 donor atoms, 0.84", "H–Cl 2.69 Å, order 0.00"], "charge_on_the_first_reactants_atoms_e": -0.45}, {"what": "the products' complex", "enthalpy_over_the_free_reactants_at_298_K_kJ_mol": {"ωB97M-V": -17.9, "PW6B95-D3(BJ)": -12.2, "PBE0-D3(BJ)": -17.2, "r²SCAN-D4": -14.5, "range": "5.7 kJ/mol, 37% of their mean size", "signs": "agree"}, "entropy_at_298_K_J_mol_K": -130.2, "parting": ["Ti–Cl 4.30 Å, order 0.00", "H–N 2.02 Å, order 0.04"], "forming": ["Ti–N 1.88 Å, order 0.96; summed over that group's 2 donor atoms, 1.45", "H–Cl 1.30 Å, order 0.93"], "charge_on_the_first_reactants_atoms_e": -0.24}]}], "rates": {"°C": [100, 200, 300, 400], "log10_rate_constant_cm3_per_molecule_and_s": {"ωB97M-V": [-16.0, -15.6, -15.4, -15.1], "PW6B95-D3(BJ)": [-16.4, -15.9, -15.6, -15.3], "PBE0-D3(BJ)": [-14.5, -14.4, -14.3, -14.3], "r²SCAN-D4": [-14.2, -14.2, -14.2, -14.1], "CCSD(T)": [-16.4, -16.0, -15.6, -15.4], "range": [2.2, 1.8, 1.4, 1.3]}, "ωB97M-V_log10_chance_per_collision": [-6.7, -6.3, -6.1, -5.9], "ωB97M-V_limited_at_300_°C_by": "a saddle", "ωB97M-V_tunnelling_factor_at_the_highest_saddle": [1.0, 1.0, 1.0, 1.0]}, "run_times": ["search over shapes, conformers and spins, with the learned potential OrbMol-v2, 4 runs (2 to 9 atoms): 10 to 41 s each on 4 vCPUs (AMD EPYC, Intel Xeon).", "ωB97X-D3(BJ) relaxations and vibrations, and single points in four functionals, in PySCF, 2 runs (5 to 9 atoms): 186 to 491 s each on 8 vCPUs (AMD EPYC).", "ωB97X-D3(BJ) relaxations and vibrations, and single points in four functionals, in PySCF, 2 runs (2 to 6 atoms): 8 to 35 s each on 4 vCPUs (AMD EPYC).", "search for a reaction's path, with the learned potential OrbMol-v2, 2 runs (11 atoms): 182 to 566 s each on 16 vCPUs (AMD EPYC, Intel Xeon).", "ωB97X-D3(BJ) saddle search and vibrations, and single points in four functionals, in PySCF, 2 runs (11 atoms): 2,883 to 3,732 s each on 8 vCPUs (AMD EPYC).", "ωB97X-D3(BJ) relaxation of a complex, its vibrations, and single points in four functionals, in PySCF, 2 runs (11 atoms): 878 to 1,476 s each on 8 vCPUs (AMD EPYC).", "CCSD(T) in a triple-zeta basis, and MP2 in that and a quadruple-zeta one, in PySCF, 2 runs (9 to 11 atoms): 1,186 to 2,445 s each on 16 vCPUs (AMD EPYC).", "CCSD(T) in a triple-zeta basis, and MP2 in that and a quadruple-zeta one, in PySCF (5 atoms): 423 s on 8 vCPUs (AMD EPYC).", "CCSD(T) in a triple-zeta basis, and MP2 in that and a quadruple-zeta one, in PySCF, 2 runs (2 to 6 atoms): 4 to 22 s each on 4 vCPUs (AMD EPYC)."]}